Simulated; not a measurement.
{"material": "Fm-3m GdSb(100) on P-3m1 ZrS₂(0001)", "family": "metals on semiconductors and insulators", "design": {"substrate": "ZrS2", "film": "GdSb", "fit": 1}, "method": "One abrupt interface between two stoichiometric slabs in vacuum, at 0 K, with the film strained to the substrate. Indices are on the axes of each space group's standard setting. Each crystal was relaxed beforehand in r²SCAN+rVV10 in VASP. The learned potential PET-MAD ranked its faces and endings, and with D3 chose the arrangement, and but for magnetic metals and some other magnets set the film's thinning and inner displacements and each slab's far face, which DFT holds as they are. r²SCAN+rVV10 in our DFT code (PAW, 480 eV, dipole correction) relaxed up to 6 Å on each side of the interface, and the same atoms of each slab alone, for up to three pairs of endings. The values are those of the pair with the highest work of separation less the cost of its two cuts, which is the potential's less what the bare slabs gain in DFT. Band edges are those of the unstrained bulk crystals in HSE06, plus any spin–orbit shift from r²SCAN in VASP, lined up by the atoms' potentials in each slab's middle, and followed to the interface along any field there.", "check_against_measurements": {"summary": "The barriers were compared with published measurements on 249 pairs, whatever face was measured and with a pair's two barriers related by its measured gap, and were 0.45 eV off for electrons and 0.53 for holes (root mean square), with the largest misses on wide gaps. Their differences between two substrates under one metal beat predicting none, though for electrons only narrowly without the gaps of over 5 eV, but those between two metals on one substrate didn't: they were 0.44 eV off against 0.38, though 70% of those measured at 0.2 eV or more had the right sign. The works were compared with those of 62 pairs, mostly from liquid drops on ceramics or glass and then raised by 28% (the median by which the solid metals' calculated surface energies exceed their liquids' measured surface tensions), and were 0.76 J/m² too high on average, most of all on nitrides, SiC and diamond, and their differences were worse than predicting none (1.04 against 0.54 J/m²). The dipole is unchecked. Where two metals' barriers were calculated to differ by 0.65 eV or more, the measured difference was typically a third of that, so a ranking of metals is the calculation's, and may not hold in real contacts. The 25 electron barriers that were calculated at 0.6 eV or less, with 1.5 eV or more for holes, were 0.5 eV too low on average. About a fifth of the library was added after this comparison: most of its magnets, ordered alloys and semimetals, every crystal of over 24 atoms, and those with Pr, Nd or a noble gas. Eleven electron barriers with those metals, seven of them Cr's, were then 0.77 eV off, or 0.43 without Cr on BN, which was 2.2 eV too low. Three more were stopped unfinished.", "properties": {"electron barrier": {"bar": "missed, with an error in a change of substrate of 0.63 eV, against a bar of 0.40 and 1.31 for predicting no change", "least_change_taken_as_resolved": "0.65 eV"}, "hole barrier": {"bar": "missed, with an error in a change of substrate of 0.80 eV, against a bar of 0.40 and 1.71 for predicting no change", "least_change_taken_as_resolved": "0.8 eV"}}, "failed": {"a barrier's change between two metals on one substrate": "an error of 0.44 eV, against a bar of 0.40 and 0.38 for predicting no change", "work of separation": "an error in a change of 1.04 J/m², against a bar of 0.45 and 0.54 for predicting no change"}}, "known_limit": "Against measurements of liquid metals on crystals with a gap, this method's works of separation did worse than predicting no change. They are those of ideal, clean faces, and can be many times the measured ones, above all on diamond, SiC and nitrides. Where our DFT code holds a lanthanide's 4f shell in the core, it uses pslibrary's PAW files with an added f projector. That projector was set by agreement with VASP, so a repeat in VASP isn't wholly independent.", "warnings": ["The 4f electrons of Gd are held in the core, as for a trivalent atom, by pslibrary's PAW files with an added f projector that was set by agreement with VASP.", "Nothing tests how far the two crystals would react in time, or whether this interface could be grown. Other faces, endings or oxygen contents can give very different values."], "caution": "Some of these results are doubtful; see the notes after them.", "substrate": {"formula": "ZrS2", "space_group": "P-3m1", "lattice_lengths_A": [3.678, 3.678, 5.856], "face": "(0001)", "cells_in_the_ending": 1, "outer_planes_before_relaxing": "S, Zr at 1.4 Å, S at 2.9 Å", "on_the_relaxed_bare_face": "each element's outermost atom lies at a depth of 0.0 Å for S and 1.4 Å for Zr", "hse06_gap_eV": 1.67, "r2scan_rvv10_gap_without_spin_orbit_coupling_eV": 1.17, "spin_orbit_coupling_included": true, "bare_ionisation_energy_eV": 6.84, "bare_electron_affinity_eV": 5.17}, "film": {"formula": "GdSb", "space_group": "Fm-3m", "lattice_lengths_A": [6.228, 6.228, 6.228], "face": "(100)", "cells_in_the_ending": 1, "outer_planes_before_relaxing": "GdSb, GdSb at 3.1 Å", "on_the_relaxed_bare_face": "each element's outermost atom lies at a depth of 0.0 Å for Sb and 0.2 Å for Gd", "note": "The lattice lengths are the unstrained crystal's, and the bare levels the strained film's.", "bare_work_function_eV": 4.1}, "fit": "3 cells of GdSb(100) on 5 of ZrS₂(0001), with [001] along [1-100], in 58.6 Å² and 84 atoms; the film is strained by +2.3% and −1.6% in the plane and +0.2% along its normal", "values": {"electron_barrier_eV": 0.22, "hole_barrier_eV": 1.45, "work_of_separation_J_per_m2": 0.53, "shortest_distance_across_A": 2.91, "interface_dipole_eV": -1.29}, "standard_errors": {"electron_barrier_eV": 0.2, "hole_barrier_eV": 0.2, "interface_dipole_eV": 0.2}, "definitions": {"electron_barrier_eV": "The substrate's conduction edge less the Fermi level.", "hole_barrier_eV": "The Fermi level less the substrate's valence edge.", "work_of_separation_J_per_m2": "The energy to part the interface into two relaxed slabs, with the film still strained.", "shortest_distance_across_A": "The shortest distance between an atom of the substrate and one of the film.", "interface_dipole_eV": "How far joining raises the film's levels against the substrate's, from where a common vacuum level puts them.", "standard_errors": "Rough allowances for tied endings, a field in a slab, charge in r²SCAN's bands or a semimetal's gap on the k-mesh. They aren't statistical, and leave out the method's own error."}, "search": ["the learned potential PET-MAD, with D3's dispersion, relaxed 32 placings, and has a work of separation of 0.65 J/m² for this one", "ZrS₂ ends, before relaxing and in one cell of its face, in S, Zr at 1.4 Å, S at 2.9 Å", "GdSb ends, before relaxing and in one cell of its face, in GdSb, GdSb at 3.1 Å", "the potential has no spin, and was given Y in place of Gd"], "other_endings": [], "bonding": "shortest distance across 2.91 Å (Gd–S, the film's atom first); contacts within 1.17 times their covalent radii and 0.7 Å of both atoms' shortest: Gd–S 5.1 per nm² at 2.91–3.10 Å", "structure": {"cell_A": [[0.0, 6.37, 0.0], [-9.195, -3.185, 0.0], [0.0, 0.0, 46.08]], "symbols": "S Zr S S Zr S S Zr S S Zr S S Zr S S Zr S S Zr S S Zr S S Zr S S Zr S S Zr S S Zr S S Zr S S Zr S S Zr S S Zr S S Zr S S Zr S S Zr S S Zr S Gd Sb Gd Sb Gd Sb Gd Sb Gd Sb Gd Sb Gd Sb Gd Sb Gd Sb Gd Sb Gd Sb Gd Sb", "substrate_atoms": 60, "positions_from_the_learned_potential_A": [[-5.52, 1.05, 6.66], [-7.36, -0.01, 8.1], [-7.36, 2.12, 9.53], [-5.52, 1.06, 12.46], [-7.36, -0.0, 13.9], [-7.36, 2.12, 15.34], [-5.52, 1.06, 18.31], [-7.36, -0.0, 19.75], [-7.36, 2.12, 21.19], [-5.41, 1.06, 24.14], [-7.37, 0.03, 25.39], [-7.41, 2.12, 26.88], [-1.84, 1.05, 6.66], [-3.68, -0.01, 8.1], [-3.68, 2.12, 9.53], [-1.84, 1.06, 12.46], [-3.68, -0.0, 13.9], [-3.68, 2.12, 15.34], [-1.84, 1.06, 18.31], [-3.68, -0.0, 19.75], [-3.68, 2.12, 21.19], [-1.94, 1.06, 24.14], [-3.67, -0.02, 25.68], [-3.67, 2.15, 27.13], [-3.68, 4.24, 6.66], [-5.52, 3.17, 8.1], [-5.52, -1.07, 9.53], [-3.68, 4.25, 12.46], [-5.52, 3.19, 13.9], [-5.52, -1.06, 15.34], [-3.68, 4.25, 18.31], [-5.52, 3.19, 19.75], [-5.52, -1.06, 21.19], [-3.67, 4.28, 24.2], [-5.55, 3.18, 25.54], [-5.64, -1.06, 27.06], [-7.36, -2.13, 6.66], [-0.0, 6.36, 8.1], [-0.0, 2.12, 9.53], [-7.36, -2.12, 12.46], [0.0, 0.0, 13.9], [0.0, 2.12, 15.34], [-7.36, -2.12, 18.31], [0.0, 0.0, 19.75], [0.0, 2.12, 21.19], [-7.29, -2.13, 24.02], [-9.17, -3.16, 25.39], [-9.13, -1.07, 26.87], [-0.0, 4.24, 6.66], [-1.84, 3.17, 8.1], [-1.84, 5.3, 9.53], [0.0, 4.25, 12.46], [-1.84, 3.19, 13.9], [-1.84, 5.31, 15.34], [0.0, 4.25, 18.31], [-1.84, 3.19, 19.75], [-1.84, 5.31, 21.19], [-0.06, 4.24, 24.02], [-1.8, 3.19, 25.54], [-1.71, 5.31, 27.06], [-6.73, 1.94, 39.17], [-6.73, -1.25, 39.42], [-6.73, -1.25, 36.27], [-6.73, 1.94, 36.19], [-6.73, 1.94, 33.12], [-6.73, -1.24, 33.16], [-6.7, -1.21, 30.0], [-6.73, 1.96, 30.09], [-3.67, -1.25, 39.17], [-3.67, 1.94, 39.42], [-3.67, 1.94, 36.27], [-3.67, -1.24, 36.19], [-3.66, -1.23, 33.13], [-3.66, 1.96, 33.19], [-3.67, 1.98, 30.04], [-3.67, -1.22, 30.14], [-0.6, 1.94, 39.17], [-0.6, 5.13, 39.42], [-0.6, 5.12, 36.27], [-0.6, 1.94, 36.19], [-0.6, 1.95, 33.12], [-0.6, 5.14, 33.16], [-0.63, 5.16, 29.99], [-0.6, 1.96, 30.09]], "relaxed_positions_A": [[-5.52, 1.05, 6.66], [-7.36, -0.01, 8.1], [-7.36, 2.12, 9.53], [-5.52, 1.06, 12.46], [-7.36, 0.0, 13.9], [-7.36, 2.12, 15.34], [-5.52, 1.06, 18.31], [-7.36, 0.0, 19.75], [-7.36, 2.12, 21.19], [-5.42, 1.05, 24.18], [-7.38, 0.02, 25.45], [-7.4, 2.11, 26.93], [-1.84, 1.05, 6.66], [-3.68, -0.01, 8.1], [-3.68, 2.12, 9.53], [-1.84, 1.06, 12.46], [-3.68, 0.0, 13.9], [-3.68, 2.12, 15.34], [-1.84, 1.06, 18.31], [-3.68, 0.0, 19.75], [-3.68, 2.12, 21.19], [-1.93, 1.05, 24.18], [-3.67, -0.02, 25.71], [-3.67, 2.15, 27.16], [-3.68, 4.24, 6.66], [-5.52, 3.17, 8.1], [-5.52, -1.07, 9.53], [-3.68, 4.25, 12.46], [-5.52, 3.19, 13.9], [-5.52, -1.06, 15.34], [-3.68, 4.25, 18.31], [-5.52, 3.19, 19.75], [-5.52, -1.06, 21.19], [-3.68, 4.28, 24.23], [-5.55, 3.18, 25.58], [-5.63, -1.07, 27.11], [-7.36, -2.13, 6.66], [-0.0, 6.36, 8.1], [-0.0, 2.12, 9.53], [-7.36, -2.12, 12.46], [0.0, 0.0, 13.9], [0.0, 2.12, 15.34], [-7.36, -2.12, 18.31], [0.0, 0.0, 19.75], [0.0, 2.12, 21.19], [-7.29, -2.14, 24.05], [-9.16, -3.16, 25.45], [-9.14, -1.07, 26.93], [-0.0, 4.24, 6.66], [-1.84, 3.17, 8.1], [-1.84, 5.3, 9.53], [0.0, 4.25, 12.46], [-1.84, 3.19, 13.9], [-1.84, 5.31, 15.34], [0.0, 4.25, 18.31], [-1.84, 3.19, 19.75], [-1.84, 5.31, 21.19], [-0.06, 4.23, 24.05], [-1.8, 3.18, 25.58], [-1.72, 5.3, 27.1], [-6.73, 1.96, 39.22], [-6.73, -1.22, 39.47], [-6.73, -1.22, 36.32], [-6.73, 1.97, 36.24], [-6.73, 1.97, 33.15], [-6.73, -1.22, 33.17], [-6.69, -1.2, 30.01], [-6.73, 1.97, 30.06], [-3.67, -1.22, 39.22], [-3.67, 1.97, 39.47], [-3.67, 1.96, 36.32], [-3.67, -1.22, 36.24], [-3.66, -1.22, 33.16], [-3.66, 1.96, 33.2], [-3.67, 1.97, 30.06], [-3.66, -1.23, 30.12], [-0.6, 1.96, 39.22], [-0.6, 5.15, 39.47], [-0.6, 5.15, 36.32], [-0.6, 1.97, 36.24], [-0.6, 1.97, 33.15], [-0.6, 5.15, 33.17], [-0.64, 5.17, 30.01], [-0.6, 1.97, 30.06]], "largest_force_eV_per_A": 0.016}, "notes_on_the_results": {"warnings": ["The Fermi level has reached r²SCAN's own conduction band, whose carriers hold it back, so the barriers are less sure. The edges are read just behind the relaxed atoms.", "GdSb has few states at its Fermi level, which its faces, strain or doping can therefore move, and it's calculated without spin–orbit coupling."]}, "run_times": ["structure search with the learned potential PET-MAD and D3 (84 atoms): 77 s on 16 vCPUs (Intel Xeon).", "r²SCAN+rVV10 potentials and edges of a bulk crystal in our DFT code (3 atoms): 11 s on 16 vCPUs (Intel Xeon).", "HSE06 band edges of a bulk crystal in our DFT code (3 atoms): 8 s on 16 vCPUs (AMD EPYC).", "r²SCAN+rVV10 relaxation of a slab in our DFT code, 2 runs (24 to 84 atoms): 117 to 916 s each on 16 vCPUs (Intel Xeon).", "r²SCAN+rVV10 single point of a slab in our DFT code (84 atoms): 1,063 s on 60 vCPUs (Intel Xeon).", "r²SCAN+rVV10 relaxation of a slab in our DFT code (60 atoms): 42 s on 16 vCPUs (Intel Xeon).", "r²SCAN+rVV10 single point of a slab in our DFT code (60 atoms): 143 s on 16 vCPUs (Intel Xeon).", "r²SCAN+rVV10 single point of a slab in our DFT code (24 atoms): 99 s on 16 vCPUs (AMD EPYC)."]}